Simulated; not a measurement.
{"reaction": "Ni(CO)3 + H2O → NiH(OH)(CO)3", "what": "Oxidative addition in the gas: the metal inserts into the O–H bond of H2O.", "about": "One reaction of two uncharged molecules in the gas. The first is a precursor for atomic layer or chemical vapour deposition, a fragment of one or the product of its earlier exchanges, and the other a co-reactant, etchant, by-product or radical that it may meet. Such reactions run where doses overlap, and are only analogues of those on a surface. The reaction was listed by rule, so the same pair may react faster in another way, and its molecules may never have been made. Each is taken as a monomer, though some, such as BH3 and many of Al's, dimerise. Formulas show which atoms are joined, and no multiple bonds.", "method": {"program": "PySCF 2.15.1, in Gaussian basis sets with density fitting. Elements beyond Kr have scalar-relativistic core potentials, and lighter ones no relativity.", "search": "The learned potential OrbMol-v2 searched each molecule's shapes, conformers and spins. It sought the path from random guesses with the bonds half made, and by drawing the free molecules together, and followed each saddle down on both sides. Isomers of one complex are taken to interconvert freely.", "structures": "The lowest few forms of each molecule and the lowest path's saddles were relaxed in ωB97X-D3(BJ), in def2-TZVP with def2-SVP on C and H. So were that path's intermediates, and the reactants' complex and the deepest one where the potential binds them by over 34 kJ/mol, in one whole spin. That functional also gave the harmonic vibrations (by finite differences), the dipoles, the Mayer bond orders and the Hirshfeld charges, whose free atoms are spherical, spin-restricted Hartree–Fock ones. A structure that is marked as repeated is ωB97X-V's instead, as are its vibrations.", "energies": "Single points on those structures in def2-TZVPD, with no counterpoise correction. ωB97M-V is the main method, and each molecule has the spin that is lowest in it. Open shells are unrestricted, and so is a singlet saddle, pair's complex or molecule with a partly filled d shell, where ωB97X-D3(BJ) finds that lower. Those states were tested for stability only in that functional, from which the others start. The d⁰ molecules of Cr, Ru and Os were tested too, unless a doubt says otherwise, but are taken as open shells only where all four functionals prefer that by 8 kJ/mol or more, since exact exchange favours it. Other singlet molecules are restricted and untested. r²SCAN has no exact exchange, and usually puts barriers too low. Spin–orbit coupling is left out, but for the levels of free O, OH and halogen atoms, which are from separate first-order PBE0 runs in our DFT code.", "CCSD(T)": "On restricted Hartree–Fock orbitals with a frozen core, in def2-TZVPP, plus MP2's change on going to def2-QZVPP. It isn't extrapolated to a complete basis. Transition metals' outer s and p shells, and the d shells of Ga to Br and In to I, are correlated in these valence bases with no counterpoise correction, which overbinds their saddles and complexes (by up to 26 kJ/mol, or 39%, in a few tests in MP2).", "thermal_terms": "Ideal gases at 1 bar, of rigid rotors with unscaled harmonic vibrations, each in one conformer. The entropy of modes under about 100 cm⁻¹ is damped by Grimme's formula. All the methods share these terms."}, "known_errors": ["Against measurements on small molecules, ωB97M-V missed three of our five marks. Its reaction enthalpies are off by 7 kJ/mol on average (8%) in 27 cases with no transition metal, which passed, and by 20 (24%) in 14 with one, which missed. Its 16 rates of abstraction are off threefold on average, which passed. Its 12 other rates are off twentyfold, and their changes between like cases by 106%, which missed. The worst are its only two of transition metals: Ti(NMe2)4 with NH3 is ten million times too slow, for no known reason, and Fe(CO)4 with H2, which changes spin, 20,000 times too fast. Its 20 activation energies are off by 7 kJ/mol (42%), which missed. In that order CCSD(T), which lacks that Ti case, is off by 6%, 16%, elevenfold, eightfold and 21%. Four more cases have no calculated rate. Nearly all the rates are of silanes and germanes, and none is of Mo, W, Ru, Rh or Ir, nor of an exchange between centres, a silylation, an addition to an oxo or a transfer of O.", "In 47 random cases with a rate, most of them small, a separate search from other random starts gave one over ten times higher in 1 (2%), by 300,000 times, and over ten times lower in 2.", "DFT refines only the potential's lowest saddle for a stage, unless that fails. "], "molecules": {"Ni(CO)3": {"spin": "singlet", "charges_e": ["Ni -0.04"], "dipole_D": 0.0, "symmetry_number": 6}, "H2O": {"spin": "singlet", "reacting_bonds": ["O–H 0.96 Å, order 1.00"], "dipole_D": 2.05, "symmetry_number": 2}, "NiH(OH)(CO)3": {"spin": "singlet", "reacting_bonds": ["Ni–O 1.88 Å, order 0.82", "Ni–H 1.46 Å, order 0.78"], "charges_e": ["Ni +0.04"], "dipole_D": 2.52, "symmetry_number": 1}}, "the_parted_bond_in_the_product": "O–H 3.34 Å, order 0.06", "reaction_enthalpy_at_298_K_kJ_mol": {"ωB97M-V": 128.0, "PW6B95-D3(BJ)": 141.4, "PBE0-D3(BJ)": 143.2, "r²SCAN-D4": 124.7, "CCSD(T)": 117.6, "range": "25.6 kJ/mol, 20% of their mean size", "signs": "agree"}, "of_which_zero_point_kJ_mol": -0.9, "reaction_entropy_at_298_K_J_mol_K": -124.8, "ωB97M-V_reaction_free_energy_at_1_bar_kJ_mol": {"100 °C": 175.0, "200 °C": 188.0, "300 °C": 200.8, "400 °C": 213.5}, "paths": [{"whole_spin": "singlet", "tries": 280, "path": "The lowest found, which DFT didn't confirm whole, so it has no rate. A lower one may exist.", "stages": [{"repeated": "So it was repeated in ωB97X-V, which gave any structure and vibrations here.", "no_saddle_in_DFT": "The potential has one between the reactants' complex and the product. DFT converged one from it, but its descents didn't reach those minima.", "electronic_energy_of_the_potentials_saddle_over_the_free_reactants_kJ_mol": {"ωB97M-V": 182.6, "PW6B95-D3(BJ)": 192.3, "PBE0-D3(BJ)": 191.5, "r²SCAN-D4": 166.2, "range": "26.1 kJ/mol, 14% of their mean size", "signs": "agree"}}], "lowest_complexes_found": [{"what": "the reactants' complex", "enthalpy_over_the_free_reactants_at_298_K_kJ_mol": {"ωB97M-V": -16.7, "PW6B95-D3(BJ)": -12.9, "PBE0-D3(BJ)": -18.3, "r²SCAN-D4": -34.9, "range": "22.0 kJ/mol, 106% of their mean size", "signs": "agree"}, "entropy_at_298_K_J_mol_K": -112.9, "parting": ["O–H 0.97 Å, order 0.98"], "forming": ["Ni–O 2.27 Å, order 0.17", "Ni–H 2.73 Å, order 0.00"], "charge_on_the_first_reactants_atoms_e": -0.16}]}], "doubts": ["Some of these results are doubtful; see the notes after them."], "notes_on_the_results": {"doubts": ["CCSD(T) is unsure for NiH(OH)(CO)3, whose T1 diagnostic is 0.050.", "On the potential the singlet saddle's descent towards the products stops in a strained form, about 36 kJ/mol over them. The way between the two wasn't sought, so the barrier may be higher."]}, "run_times": ["search over shapes, conformers and spins, with the learned potential OrbMol-v2, 3 runs (3 to 10 atoms): 13 to 40 s each on 4 vCPUs (AMD EPYC, Intel Xeon).", "ωB97X-D3(BJ) relaxations and vibrations, and single points in four functionals, in PySCF, 2 runs (7 to 10 atoms): 214 to 1,079 s each on 8 vCPUs (AMD EPYC, Intel Xeon).", "ωB97X-D3(BJ) relaxations and vibrations, and single points in four functionals, in PySCF (3 atoms): 18 s on 4 vCPUs (AMD EPYC).", "search for a reaction's path, with the learned potential OrbMol-v2, 3 runs (10 atoms): 154 to 268 s each on 16 vCPUs (AMD EPYC, Intel Xeon).", "ωB97X-D3(BJ) saddle search and vibrations, and single points in four functionals, in PySCF (10 atoms): 3,735 s on 8 vCPUs (AMD EPYC).", "ωB97X-V saddle search and vibrations, and single points in four functionals, in PySCF (10 atoms): 2,934 s on 32 vCPUs (AMD EPYC).", "ωB97X-D3(BJ) relaxation of a complex, its vibrations, and single points in four functionals, in PySCF (10 atoms): 524 s on 8 vCPUs (AMD EPYC).", "CCSD(T) in a triple-zeta basis, and MP2 in that and a quadruple-zeta one, in PySCF, 2 runs (7 to 10 atoms): 718 to 2,461 s each on 16 vCPUs (AMD EPYC).", "CCSD(T) in a triple-zeta basis, and MP2 in that and a quadruple-zeta one, in PySCF (3 atoms): 5 s on 4 vCPUs (AMD EPYC)."]}